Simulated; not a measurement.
{"formula": "YSiF7", "space_group": "P2_1", "property": "Bader charges", "method": {"name": "r²SCAN, with Bader's analysis of the density", "program": "our DFT code", "known_error": "In our tests on over 100 crystals, our DFT code's and VASP's mean charges of an element differed by 0.01 e in the median, and by about 0.3 e at most, in perchlorates, where our DFT code's match a calculation with all the electrons."}, "notes": ["Sites are numbered by element in the order of the structure's list, and are given only where an element's atoms differ by 0.05 e or more.", "A Bader charge is not an oxidation state: in a salt it's usually smaller, and in an alloy it also counts how the atoms share the space.", "Our own script averages the atoms' charges, and gives any maximum of the density on a bond between two like atoms of a non-metal or metalloid to those atoms.", "The remaining notes are on the crystal's structure and ground state.", "The gap of a halide in r²SCAN is typically 25 to 35% too narrow, by our tests."], "values": {"mean_charges_e": {"Y": 2.47, "Si": 3.43, "F": -0.84}, "charges_of_unlike_sites_e": {"F1": -0.86, "F2": -0.85, "F3": -0.79, "F4": -0.85, "F5": -0.85, "F6": -0.85, "F7": -0.85}, "mean_basin_volumes_Å3": {"Y": 11.8, "Si": 2.3, "F": 13.5}}, "structure": {"cell": {"a": 5.729, "b": 5.166, "c": 7.67, "beta": 101.69}, "sites": [["Y", "2a", 0.1661, 0, 0.1877], ["Si", "2a", 0.3053, 0.0175, 0.7191], ["F", "2a", 0.0842, 0.7999, 0.7123], ["F", "2a", 0.105, 0.263, 0.7017], ["F", "2a", 0.0969, 0.6333, 0.0365], ["F", "2a", 0.2646, 0.0054, 0.4958], ["F", "2a", 0.3514, 0.0349, 0.9439], ["F", "2a", 0.485, 0.281, 0.2628], ["F", "2a", 0.48, 0.7413, 0.2801]], "relaxed_in": "r²SCAN", "starting_structure": "a guess, made by putting other elements into another crystal's structure, and relaxing or resizing it with learned potentials"}, "ground_state": {"method": "r²SCAN", "program": "our DFT code", "energy_above_hull_meV_per_atom": 10, "magnetic_order": "none"}, "notes_on_the_results": {"notes": ["The basins leave out 2% of the cell, where the density is under 0.001 electrons per bohr³.", "The remaining notes are on the crystal's structure and ground state.", "The crystal lies 10 meV per atom above another structure of this formula, one built by analogy with a form of YPtF₇, in space group P2_1/c."]}, "run_times": {"this_property": ["Our DFT code, r²SCAN single point with Bader charges (18 atoms, 180 k-points): 13 s on 16 vCPUs (AMD EPYC)."]}}